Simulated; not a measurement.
{"formula": "Ba3MgPt2O9", "space_group": "P6_3/mmc", "property": "plasma frequency and Fermi velocity", "method": {"name": "r²SCAN", "program": "The DFT code and BoltzTraP2 26.3.1", "known_error": "In our tests on 28 metals, its plasma frequencies missed the measured ones by 13% in the median and were mostly too high, most of all in the magnets Fe and FeSn, at 1.7 and 2.6 times the measured."}, "notes": ["BoltzTraP2 interpolated the bands from 700 irreducible k-points. The sums over the Fermi surface are at 300 K, without spin–orbit coupling. The plasma frequency is Drude's, unscreened. All electrons are taken to have one mean free path λ, which isn't calculated. Correlations that make electrons heavier are left out.", "These are the figures of the magnetic order that is given, and can change much with that order.", "The remaining notes are on the crystal's structure and ground state.", "Without a U, r²SCAN can turn an insulating oxide or halide with moments into a metal.", "r²SCAN can give a metal moments that are too large, or that the real one lacks, and can choose the wrong order."], "caution": "The crystal's structure or ground state is in some doubt; see the notes after the results.", "structure": {"cell": {"a": 5.774, "c": 14.391}, "sites": [["Ba", "2b", 0, 0, 0.25], ["Ba", "4f", "1/3", "2/3", 0.085], ["Mg", "2a", 0, 0, 0], ["Pt", "4f", "1/3", "2/3", 0.6549], ["O", "6h", 0.516, 0.032, 0.25], ["O", "12k", 0.1699, 0.3398, 0.5809]], "relaxed_in": "r²SCAN", "starting_structure": "a guess, made by putting other elements into another crystal's structure, and relaxing or resizing it with learned potentials"}, "values": {"plasma_frequency_eV": 1.07, "rms_fermi_velocity_1e5_m_per_s": 1.31, "resistivity_times_mean_free_path_1e-16_ohm_m2": 61.6, "lowest_plasma_frequency_eV": 0.82, "highest_plasma_frequency_eV": 1.46, "resistivity_times_mean_free_path_along_best_axis_1e-16_ohm_m2": 37.0, "resistivity_times_mean_free_path_along_worst_axis_1e-16_ohm_m2": 92.4, "spin_polarisation_of_current_percent": -99}, "ground_state": {"method": "r²SCAN", "program": "dft", "energy_above_hull_meV_per_atom": 0, "magnetic_order": "ferromagnetic"}, "notes_on_the_results": {"notes": ["The plasma frequency is 0.82 eV in the ab plane and 1.46 along c, with a root mean square of 1.07.", "The resistivity times λ is 92.4 × 10⁻¹⁶ Ω m² in the ab plane and 37.0 along c, with a harmonic mean of 61.6.", "The mean plasma frequency is 0.07 eV for the majority spin and 1.07 eV for the minority spin, which add in squares. In these sums the two spins have 0.01 and 0.35 states per eV and atom, with root-mean-square velocities of 0.66 and 1.31 × 10⁵ m/s. With one relaxation time, the current's spin polarisation is 99%, in favour of the minority spin.", "The remaining notes are on the crystal's structure and ground state.", "The Pt ions lie on a symmetry axis and, by a rough count from the net moment, may have their d level partly filled. Uniform strains that split it led to no clearly lower state, but no run started from a Jahn–Teller distortion that alternates from ion to ion. So r²SCAN could have missed a gap that needs such a distortion, or an order of the orbitals or charges.", "The ground state's Fermi level lies about 0.4 eV below a gap of about 1.9 eV, with 4 holes between them for every 30 atoms.", "The moments vanish in a run with spin–orbit coupling, so the magnetic order that is given may exist only without it."]}, "run_times": {"this_property": ["r²SCAN single point with band energies, 10 runs (30 atoms, 324 k-points, spin-polarised): from 43 s (bands at 30 k-points) to 2.9 min (bands at 320 k-points) on 16 vCPUs (AMD EPYC), summing to 17 min.", "BoltzTraP2, band interpolation and Boltzmann transport, 5 runs (30 atoms, 16 bands): from 3 s (30 irreducible k-points) to 9 s (700 irreducible k-points) on 4 vCPUs (Intel Xeon), summing to 24 s.", "Together these used 4.5 vCPU-hours."]}}